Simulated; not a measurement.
{"series": "Diffusion of As along the Σ5 (310)[001] symmetric tilt boundary of metals", "what_changes": "the host", "about": "These values are gathered from the members' own records, and the series may have further members that aren't given here. A pair of members is compared in the methods that have both. The methods disagree on it if two put it in opposite orders, each by more than any stated margin, and it's otherwise too close to tell if one is within that margin. Signs are counted likewise. A percentage is null where the mean size is within the margin. Agreement between methods doesn't show that they're right.", "quantities": [{"quantity": "activation energy in the easiest direction, in eV", "methods_and_checks": ["r²SCAN forms and saddles in the DFT code, from a learned potential's search, with the other methods as single points on those structures, scaled to their own lattices. They're at 0 K, with one defect in a small periodic cell. Each activation energy counts from the lowest state in its own cell, so a boundary that binds the mover can have a higher one than the crystal and still carry more. H, B, C, N and O were made to travel only as interstitials. This sort missed its lab check, of activation energies in metals. Differences between guests in one metal were off by 0.41 eV, or 148% of their measured size. Differences between metals' self-diffusion were off by 0.50 eV, or 54% of their measured size. Most guests' measurements are of the triple product, which includes segregation, and were compared with the route's top over the guest in the perfect crystal. The median of three of our higher-energy boundaries stood for a polycrystal. Each was taken in its easiest direction, though a real polycrystal needs the harder ones too."], "members": [{"member": "Cu (fcc)", "r²SCAN": 0.91, "PBEsol": 0.86, "RPBE": 0.75}, {"member": "Mo (bcc)", "r²SCAN": 2.08, "PBEsol": 1.85, "RPBE": 1.8}, {"member": "Rh (fcc)", "note": "For As as an interstitial, or on a site beside an interstitial Rh atom, at the boundary: its highest hop along [001] moves 6 atoms at once, by 9.4 Å in all, in a cell only 9.7 Å wide, so its barrier may depend on that width.", "r²SCAN": 1.57, "PBEsol": 1.8, "RPBE": 1.47}, {"member": "Ir (fcc)", "r²SCAN": 1.79, "PBEsol": 1.86, "RPBE": 1.68}], "agreement": {"margin": 0.05, "all methods": {"on_each_member's_sign": {"agree": 4, "disagree": 0}, "on_each_pair's_order": {"agree": 4, "disagree": 0, "too_close_to_tell": 2}}, "PBEsol against r²SCAN": {"on_each_member's_sign": {"agree": 4, "disagree": 0}, "on_each_pair's_order": {"agree": 4, "disagree": 0, "too_close_to_tell": 2}, "mean_difference": 0.005, "mean_absolute_difference_as_percent_of_the_mean_size": 9.1, "mean_absolute_difference_in_changes_between_members_as_percent_of_their_mean_size": 40.2}, "RPBE against r²SCAN": {"on_each_member's_sign": {"agree": 4, "disagree": 0}, "on_each_pair's_order": {"agree": 6, "disagree": 0}, "mean_difference": -0.163, "mean_absolute_difference_as_percent_of_the_mean_size": 10.2, "mean_absolute_difference_in_changes_between_members_as_percent_of_their_mean_size": 15.8}}}, {"quantity": "segregation energy of the lowest state, in eV (negative where it's bound)", "methods_and_checks": ["r²SCAN forms and saddles in the DFT code, from a learned potential's search, with the other methods as single points on those structures, scaled to their own lattices. They're at 0 K, with one defect in a small periodic cell. Each activation energy counts from the lowest state in its own cell, so a boundary that binds the mover can have a higher one than the crystal and still carry more. H, B, C, N and O were made to travel only as interstitials. This sort missed its lab check, of activation energies in metals. Differences between guests in one metal were off by 0.41 eV, or 148% of their measured size. Differences between metals' self-diffusion were off by 0.50 eV, or 54% of their measured size. Most guests' measurements are of the triple product, which includes segregation, and were compared with the route's top over the guest in the perfect crystal. The median of three of our higher-energy boundaries stood for a polycrystal. Each was taken in its easiest direction, though a real polycrystal needs the harder ones too."], "members": [{"member": "Cu (fcc)", "r²SCAN": -0.65, "PBEsol": -0.6, "RPBE": -0.52}, {"member": "Mo (bcc)", "r²SCAN": -1.01, "PBEsol": -0.88, "RPBE": -0.91}, {"member": "Rh (fcc)", "note": "For As as an interstitial, or on a site beside an interstitial Rh atom, at the boundary: its highest hop along [001] moves 6 atoms at once, by 9.4 Å in all, in a cell only 9.7 Å wide, so its barrier may depend on that width.", "r²SCAN": -1.04, "PBEsol": -1.06, "RPBE": -0.96}, {"member": "Ir (fcc)", "r²SCAN": -1.37, "PBEsol": -1.3, "RPBE": -1.22}], "agreement": {"margin": 0.05, "all methods": {"on_each_member's_sign": {"agree": 4, "disagree": 0}, "on_each_pair's_order": {"agree": 5, "disagree": 0, "too_close_to_tell": 1}}, "PBEsol against r²SCAN": {"on_each_member's_sign": {"agree": 4, "disagree": 0}, "on_each_pair's_order": {"agree": 5, "disagree": 0, "too_close_to_tell": 1}, "mean_difference": 0.0575, "mean_absolute_difference_as_percent_of_the_mean_size": 6.6, "mean_absolute_difference_in_changes_between_members_as_percent_of_their_mean_size": 21.5}, "RPBE against r²SCAN": {"on_each_member's_sign": {"agree": 4, "disagree": 0}, "on_each_pair's_order": {"agree": 5, "disagree": 0, "too_close_to_tell": 1}, "mean_difference": 0.115, "mean_absolute_difference_as_percent_of_the_mean_size": 11.3, "mean_absolute_difference_in_changes_between_members_as_percent_of_their_mean_size": 11.0}}}, {"quantity": "activation energy in the easiest direction less the perfect crystal's, in eV", "methods_and_checks": ["r²SCAN forms and saddles in the DFT code, from a learned potential's search, with the other methods as single points on those structures, scaled to their own lattices. They're at 0 K, with one defect in a small periodic cell. Each activation energy counts from the lowest state in its own cell, so a boundary that binds the mover can have a higher one than the crystal and still carry more. H, B, C, N and O were made to travel only as interstitials. This sort missed its lab check, of activation energies in metals. Differences between guests in one metal were off by 0.41 eV, or 148% of their measured size. Differences between metals' self-diffusion were off by 0.50 eV, or 54% of their measured size. Most guests' measurements are of the triple product, which includes segregation, and were compared with the route's top over the guest in the perfect crystal. The median of three of our higher-energy boundaries stood for a polycrystal. Each was taken in its easiest direction, though a real polycrystal needs the harder ones too."], "members": [{"member": "Cu (fcc)", "r²SCAN": -0.73, "PBEsol": -0.91, "RPBE": -0.68}, {"member": "Mo (bcc)", "r²SCAN": -2.0, "PBEsol": -2.08, "RPBE": -1.85}, {"member": "Rh (fcc)", "note": "For As as an interstitial, or on a site beside an interstitial Rh atom, at the boundary: its highest hop along [001] moves 6 atoms at once, by 9.4 Å in all, in a cell only 9.7 Å wide, so its barrier may depend on that width.", "r²SCAN": -1.17, "PBEsol": -1.32, "RPBE": -1.08}, {"member": "Ir (fcc)", "r²SCAN": -1.19, "PBEsol": -1.57, "RPBE": -1.2}], "agreement": {"margin": 0.05, "all methods": {"on_each_member's_sign": {"agree": 4, "disagree": 0}, "on_each_pair's_order": {"agree": 5, "disagree": 0, "too_close_to_tell": 1}}, "PBEsol against r²SCAN": {"on_each_member's_sign": {"agree": 4, "disagree": 0}, "on_each_pair's_order": {"agree": 5, "disagree": 0, "too_close_to_tell": 1}, "mean_difference": -0.198, "mean_absolute_difference_as_percent_of_the_mean_size": 15.5, "mean_absolute_difference_in_changes_between_members_as_percent_of_their_mean_size": 24.3}, "RPBE against r²SCAN": {"on_each_member's_sign": {"agree": 4, "disagree": 0}, "on_each_pair's_order": {"agree": 5, "disagree": 0, "too_close_to_tell": 1}, "mean_difference": 0.07, "mean_absolute_difference_as_percent_of_the_mean_size": 5.9, "mean_absolute_difference_in_changes_between_members_as_percent_of_their_mean_size": 13.6}}}, {"quantity": "activation energy of that mover's dilute flux in the easiest direction less the perfect crystal's, in eV (with the segregation energy counted)", "methods_and_checks": ["r²SCAN forms and saddles in the DFT code, from a learned potential's search, with the other methods as single points on those structures, scaled to their own lattices. They're at 0 K, with one defect in a small periodic cell. Each activation energy counts from the lowest state in its own cell, so a boundary that binds the mover can have a higher one than the crystal and still carry more. H, B, C, N and O were made to travel only as interstitials. This sort missed its lab check, of activation energies in metals. Differences between guests in one metal were off by 0.41 eV, or 148% of their measured size. Differences between metals' self-diffusion were off by 0.50 eV, or 54% of their measured size. Most guests' measurements are of the triple product, which includes segregation, and were compared with the route's top over the guest in the perfect crystal. The median of three of our higher-energy boundaries stood for a polycrystal. Each was taken in its easiest direction, though a real polycrystal needs the harder ones too."], "members": [{"member": "Cu (fcc)", "r²SCAN": -1.39, "PBEsol": -1.51, "RPBE": -1.2}, {"member": "Mo (bcc)", "r²SCAN": -3.01, "PBEsol": -2.96, "RPBE": -2.76}, {"member": "Rh (fcc)", "note": "For As as an interstitial, or on a site beside an interstitial Rh atom, at the boundary: its highest hop along [001] moves 6 atoms at once, by 9.4 Å in all, in a cell only 9.7 Å wide, so its barrier may depend on that width.", "r²SCAN": -2.21, "PBEsol": -2.38, "RPBE": -2.04}, {"member": "Ir (fcc)", "r²SCAN": -2.56, "PBEsol": -2.87, "RPBE": -2.42}], "agreement": {"margin": 0.05, "all methods": {"on_each_member's_sign": {"agree": 4, "disagree": 0}, "on_each_pair's_order": {"agree": 6, "disagree": 0}}, "PBEsol against r²SCAN": {"on_each_member's_sign": {"agree": 4, "disagree": 0}, "on_each_pair's_order": {"agree": 6, "disagree": 0}, "mean_difference": -0.138, "mean_absolute_difference_as_percent_of_the_mean_size": 7.1, "mean_absolute_difference_in_changes_between_members_as_percent_of_their_mean_size": 21.7}, "RPBE against r²SCAN": {"on_each_member's_sign": {"agree": 4, "disagree": 0}, "on_each_pair's_order": {"agree": 6, "disagree": 0}, "mean_difference": 0.188, "mean_absolute_difference_as_percent_of_the_mean_size": 8.2, "mean_absolute_difference_in_changes_between_members_as_percent_of_their_mean_size": 6.7}}}]}